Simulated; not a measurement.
{"formula": "KBaAs", "space_group": "P6_3/mmc", "property": "effective masses", "method": {"name": "r²SCAN+rVV10 without spin–orbit coupling or phonons, as the bare bands' conductivity masses, averaged over each edge's carriers at 300 K", "program": "The DFT code and BoltzTraP2 26.3.1", "known_error": "In our tests against HSE06 with spin–orbit coupling, r²SCAN's mean masses were 8% off for the electrons of 12 semiconductors and 13% off for the holes of nine, which were mostly too light."}, "notes": ["A carrier's mass is the harmonic mean over directions.", "The distance to the next band is the least at one k-point, among the states within 0.1 eV of the edge."], "caution": "The crystal's structure or ground state is in some doubt; see the notes after the results.", "values": {"electron_mass_mₑ": 0.36, "electron_masses_by_direction_mₑ": {"in the ab plane": 0.47, "along c": 0.25}, "electron_density_of_states_mass_mₑ": 0.58, "effective_density_of_conduction_states_at_300_K_per_cm3": 1.1e+19, "conduction_bottom_at": "K", "distance_to_the_next_conduction_band_eV": 0.34, "hole_mass_mₑ": 0.27, "hole_masses_by_direction_mₑ": {"in the ab plane": 0.56, "along c": 0.13}, "hole_density_of_states_mass_mₑ": 0.33, "effective_density_of_valence_states_at_300_K_per_cm3": 4.7e+18, "valence_top_at": "Γ", "distance_to_the_next_valence_band_eV": 1.15}, "structure": {"cell": {"a": 5.669, "c": 7.062}, "sites": [["K", "2a", 0, 0, 0], ["Ba", "2c", "1/3", "2/3", 0.25], ["As", "2d", "1/3", "2/3", 0.75]], "relaxed_in": "r²SCAN+rVV10", "starting_structure": "a guess, made by putting other elements into another crystal's structure, and relaxing or resizing it with learned potentials"}, "ground_state": {"method": "r²SCAN+rVV10", "program": "dft", "energy_above_hull_meV_per_atom": 0, "magnetic_order": "none"}, "notes_on_the_results": {"notes": ["The remaining notes are on the crystal's structure and ground state.", "At its size, the gap in r²SCAN+rVV10 is typically 20 to 40% too narrow, by our tests, and can be under half the real one."]}, "run_times": {"this_property": ["r²SCAN+rVV10 single point with band energies, 3 runs (6 atoms, 180 k-points): from 9 s (bands at 101 k-points) to 10 s (bands at 40 k-points) on 4 vCPUs, summing to 28 s.", "r²SCAN+rVV10 single point with band energies, 3 runs (6 atoms, 180 k-points): from 6 s (bands at 129 k-points) to 10 s (bands at 320 k-points) on 16 vCPUs, summing to 23 s.", "BoltzTraP2, band interpolation and Boltzmann transport (6 atoms, 3 bands, 355 irreducible k-points): 14 s on 4 vCPUs (Intel Xeon).", "Together these used 8.9 vCPU-minutes."]}}